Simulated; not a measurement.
{"title": "N dissolved in Pd₂Si, between its sites and at its vacancies", "series": ["Light impurities in Pd₂Si, at Pd vacancies", "Light impurities in Pd₂Si, at Si vacancies", "Light impurities in Pd₂Si, between the sites", "N in silicides, at vacancies", "N in silicides, between the sites"], "method": "Plane-wave PAW DFT in VASP 6.6.1, in a neutral periodic cell of the ideal crystal, of fixed size, with no spin–orbit coupling. The supercells have no spin, though PBEsol tested the guest's main structures for a moment. The learned potentials PET-OMat-S 1.0 and PET-MAD-S 1.6 proposed structures and shaped the optimiser's steps, and give none of the values. r²SCAN relaxed them with quicker settings: a coarse 2×2×2 k-mesh, a smearing of 0.2 eV, a cutoff of 400 eV, and softer PAW datasets, some with fewer semicore shells. Those also gave the guest's force constants, by central differences with the host held still. Its final energies are single points at 500 eV, with the recommended or harder datasets, on a 5×5×4 mesh in the coarse mesh's density (Harris's energy), extrapolated from a smearing of 0.1 eV to none. For those each structure was given any symmetry that it had within 0.1 Å, and stretched to those datasets' lattice, which was relaxed at 800 eV. r²SCAN+rVV10, PBEsol and RPBE gave single points at those structures on the coarse mesh, stretched to each one's own lattice (for r²SCAN+rVV10 only to first order, by the pressure), and take r²SCAN's correction for the mesh and its force constants. Each relaxed its own gases and elements.", "search": "Each potential relaxed the guest from starts all over the crystal and within 2.8 Å of each vacancy, and shook the lowest forms. Forms with a neighbour of another element in the vacancy, and the guest at that neighbour's site, were also sought. r²SCAN screened the unlike low ones by single points, and relaxed the likeliest. A lower form can be missed, and the guest meets no other defect or guest. Twenty random cases were searched again, harder and from another seed but with the same potentials. They gave no lower interstitial, and one trap that was 0.04 eV lower. ", "definitions": "A solution energy is that of putting one guest atom in the crystal, in the lowest form found, and is positive where that costs energy. It's static unless it has the zero-point energies, of the guest and the gas alone. At a vacancy the guest may take the empty site or lie beside it, and the removed atom joins its own pure element (face-centred cubic Pd; diamond-cubic Si), so those energies are lower in a crystal that is poor in that element, and the sites are not for one equilibrium. A binding energy is that gained when an interstitial guest meets a vacancy that is already there. A solubility is the guests per host atom in equilibrium with 1 bar of each named gas, for an ideal gas and guests that don't meet. Above about −2 it only says how far the guest's activity must fall for the solution to be dilute, and any compound that the guest forms with the host would cap it. Values at a temperature count the guest's own harmonic vibrations and its equivalent places, but not the host's vibrations, expansion, melting or changes of phase, which can be worth a decade or two. A relaxation volume is the defect's swelling of the crystal at a fixed shape: the rise in the cell's pressure times its volume, over the bulk modulus for an even scaling of the perfect crystal. A free crystal's can differ much where the crystal is anisotropic or its atoms shift under pressure, and a small one even in sign. The strain energy is roughly what the even swelling would release, and hasn't been taken off.", "known_errors": "We found no sound measurement for this sort of guest and host, so these values are unchecked. In tests, a still finer mesh moved solution and binding energies by up to 0.07 eV (6%) in eight cases, harder datasets at 600 eV by up to 0.04 eV (1%) in six, and a self-consistent density moved five solution energies by up to 0.03 eV (1%). Seventeen metals' vacancies were within 3% of a second program's. The fine mesh's own correction can be 0.6 eV (20 to 60%), so the other methods, which borrow it, aren't wholly independent. The cell's size wasn't tested. Relaxation volumes come from the coarse mesh, and were up to 12% off for five interstitials, and probably about 20% for copper's vacancy, though one doubtful test gave 50%.", "host": {"name": "Pd₂Si", "structure": "Fe₂P type", "space_group": "P-62m (189)", "r²SCAN lattice constants, Å": [6.475, 6.475, 3.509], "r²SCAN bulk modulus, under a uniform stretch with no relaxation, GPa": 197, "supercell": "108 sites, about 11 Å or more from their images", "formation energy, eV per atom": {"r²SCAN": -0.69, "r²SCAN+rVV10": -0.7, "PBEsol": -0.76, "RPBE": -0.66}, "r²SCAN mean Bader charges, e": {"Pd": -0.39, "Si": 0.77}}, "forms": {"as an interstitial": {"solution energy, eV": {"from N₂ gas": {"static": {"r²SCAN": 1.95, "r²SCAN+rVV10": 1.87, "PBEsol": 1.97, "RPBE": 2.23}, "with zero-point energies": {"r²SCAN": 1.94, "r²SCAN+rVV10": 1.86, "PBEsol": 1.96, "RPBE": 2.22}}, "from NH₃, leaving H₂": {"static": {"r²SCAN": 2.94, "r²SCAN+rVV10": 2.87, "PBEsol": 3.19, "RPBE": 3.05}, "with zero-point energies": {"r²SCAN": 2.49, "r²SCAN+rVV10": 2.42, "PBEsol": 2.75, "RPBE": 2.61}}}, "agreement": "r²SCAN, r²SCAN+rVV10, PBEsol and RPBE put the static solution energy from N₂ gas from 1.87 to 2.23 eV, a spread of 18% of r²SCAN's value.", "log₁₀ of the solubility in this form": {"under N₂": {"100 °C": {"r²SCAN": -30.7, "r²SCAN+rVV10": -29.6, "PBEsol": -30.9, "RPBE": -34.5}, "400 °C": {"r²SCAN": -19.0, "r²SCAN+rVV10": -18.4, "PBEsol": -19.1, "RPBE": -21.1}, "800 °C": {"r²SCAN": -13.5, "r²SCAN+rVV10": -13.1, "PBEsol": -13.6, "RPBE": -14.8}}, "under NH₃ and H₂": {"100 °C": {"r²SCAN": -34.0, "r²SCAN+rVV10": -32.9, "PBEsol": -37.5, "RPBE": -35.6}, "400 °C": {"r²SCAN": -18.2, "r²SCAN+rVV10": -17.7, "PBEsol": -20.2, "RPBE": -19.1}, "800 °C": {"r²SCAN": -10.7, "r²SCAN+rVV10": -10.4, "PBEsol": -12.0, "RPBE": -11.3}}}, "r²SCAN's lowest form": {"form": "The guest lies 1.75 Å from the nearest site, which is one of Si.", "guest's nearest atoms' distances, Å": {"Si": [1.77, 1.77]}, "guest's Bader charge, e": -1.72, "guest's Bader volume, Å³": 11.1, "quanta of the guest's vibrations, meV": [23, 23, 90], "relaxation volume, Å³": 8.7, "strain energy of the fixed cell, eV": 0.03, "atoms around the guest (x y z from it, Å)": "Si 0.00 0.00 1.77; Si 0.00 0.00 -1.77; Pd -0.67 -2.23 0.00; Pd -1.60 1.70 0.00; Pd 2.27 0.54 0.00; Pd -2.43 -0.40 1.73; Pd 1.56 -1.90 1.73; Pd 0.87 2.30 1.73; Pd -2.43 -0.40 -1.73; Pd 1.56 -1.90 -1.73; Pd 0.87 2.30 -1.73"}}, "at the Pd vacancy": {"site": "Pd has 2 kinds of site, and its lowest vacancy found is on the Wyckoff site 3g with or without the guest.", "lone vacancy's formation energy, eV": {"r²SCAN": 1.56, "r²SCAN+rVV10": 1.7, "PBEsol": 1.72, "RPBE": 1.45}, "solution energy, with the making of the vacancy, eV": {"from N₂ gas": {"static": {"r²SCAN": 2.92, "r²SCAN+rVV10": 2.97, "PBEsol": 3.2, "RPBE": 3.17}, "with zero-point energies": {"r²SCAN": 2.92, "r²SCAN+rVV10": 2.97, "PBEsol": 3.21, "RPBE": 3.18}}, "from NH₃, leaving H₂": {"static": {"r²SCAN": 3.91, "r²SCAN+rVV10": 3.97, "PBEsol": 4.43, "RPBE": 3.99}, "with zero-point energies": {"r²SCAN": 3.47, "r²SCAN+rVV10": 3.53, "PBEsol": 4.01, "RPBE": 3.57}}}, "binding energy, eV": {"static": {"r²SCAN": 0.59, "r²SCAN+rVV10": 0.6, "PBEsol": 0.48, "RPBE": 0.51}, "with zero-point energies": {"r²SCAN": 0.58, "r²SCAN+rVV10": 0.59, "PBEsol": 0.46, "RPBE": 0.49}}, "agreement": "r²SCAN, r²SCAN+rVV10, PBEsol and RPBE put the static binding energy from 0.48 to 0.60 eV, a spread of 20% of r²SCAN's value.", "log₁₀ of the vacancies per host atom that would trap half of the guests": {"100 °C": {"r²SCAN": -8.6, "r²SCAN+rVV10": -8.7, "PBEsol": -7.0, "RPBE": -7.4}, "400 °C": {"r²SCAN": -5.0, "r²SCAN+rVV10": -5.1, "PBEsol": -4.1, "RPBE": -4.4}, "800 °C": {"r²SCAN": -3.4, "r²SCAN+rVV10": -3.4, "PBEsol": -2.8, "RPBE": -3.0}}, "in r²SCAN": {"form": "The guest lies 1.75 Å from the nearest site, which is one of Pd. Site with no atom of its own within 0.7 Å: Pd (1.8 Å from the guest).", "guest's nearest atoms' distances, Å": {"Si": [1.74, 1.74]}, "guest's Bader charge, e": -1.8, "guest's Bader volume, Å³": 13.0, "quanta of the guest's vibrations, meV": [31, 40, 93], "relaxation volume, Å³": 4.4, "strain energy of the fixed cell, eV": 0.01, "atoms around the guest (x y z from it, Å)": "Si -0.43 -0.42 1.64; Si -0.43 -0.42 -1.64; Pd 2.01 -1.07 0.00; Pd 1.25 1.48 1.61; Pd 1.25 1.48 -1.61; Pd -1.91 -2.18 0.00; Pd 0.47 -2.67 1.73; Pd 0.47 -2.67 -1.73; Pd -2.80 -0.11 1.71; Pd -2.80 -0.11 -1.71; Si 3.07 1.44 0.00"}}, "at the Si vacancy": {"site": "Si has 2 kinds of site, and its lowest vacancy found is on the Wyckoff site 2c with or without the guest.", "lone vacancy's formation energy, eV": {"r²SCAN": 2.32, "r²SCAN+rVV10": 2.52, "PBEsol": 2.95, "RPBE": 2.1}, "solution energy, with the making of the vacancy, eV": {"from N₂ gas": {"static": {"r²SCAN": 3.65, "r²SCAN+rVV10": 3.73, "PBEsol": 4.26, "RPBE": 3.89}, "with zero-point energies": {"r²SCAN": 3.65, "r²SCAN+rVV10": 3.73, "PBEsol": 4.26, "RPBE": 3.89}}, "from NH₃, leaving H₂": {"static": {"r²SCAN": 4.64, "r²SCAN+rVV10": 4.73, "PBEsol": 5.49, "RPBE": 4.71}, "with zero-point energies": {"r²SCAN": 4.2, "r²SCAN+rVV10": 4.29, "PBEsol": 5.05, "RPBE": 4.28}}}, "binding energy, eV": {"static": {"r²SCAN": 0.62, "r²SCAN+rVV10": 0.65, "PBEsol": 0.66, "RPBE": 0.44}, "with zero-point energies": {"r²SCAN": 0.61, "r²SCAN+rVV10": 0.64, "PBEsol": 0.65, "RPBE": 0.43}}, "agreement": "r²SCAN, r²SCAN+rVV10, PBEsol and RPBE put the static binding energy from 0.44 to 0.66 eV, a spread of 35% of r²SCAN's value.", "log₁₀ of the vacancies per host atom that would trap half of the guests": {"100 °C": {"r²SCAN": -8.9, "r²SCAN+rVV10": -9.3, "PBEsol": -9.4, "RPBE": -6.5}, "400 °C": {"r²SCAN": -5.1, "r²SCAN+rVV10": -5.4, "PBEsol": -5.5, "RPBE": -3.8}, "800 °C": {"r²SCAN": -3.4, "r²SCAN+rVV10": -3.6, "PBEsol": -3.6, "RPBE": -2.6}}, "in r²SCAN": {"form": "The guest lies 1.43 Å from the nearest site, which is one of Si. Sites with no atom of their own within 0.7 Å: Si (2.1 Å from the guest), Si (5.6 Å from the guest). An atom of Si (4.2 Å from the guest) lies off the sites, or shares one.", "guest's nearest atoms' distances, Å": {"Si": [1.78], "Pd": [2.15, 2.15, 2.15]}, "guest's Bader charge, e": -1.29, "guest's Bader volume, Å³": 11.0, "quanta of the guest's vibrations, meV": [44, 44, 67], "relaxation volume, Å³": 4.4, "strain energy of the fixed cell, eV": 0.01, "atoms around the guest (x y z from it, Å)": "Si 0.00 0.00 -1.78; Pd -0.67 -2.02 0.31; Pd -1.42 1.59 0.31; Pd 2.09 0.43 0.31; Pd -2.41 -0.41 -1.43; Pd 1.56 -1.88 -1.43; Pd 0.85 2.29 -1.43; Pd -2.28 -0.43 2.10; Pd 1.51 -1.76 2.10; Pd 0.76 2.19 2.10"}}}, "run_times": ["a perfect crystal, relaxed in r²SCAN in VASP, 4 runs (1 to 9 atoms): 72 to 520 s each on 32 vCPUs (AMD EPYC, Intel Xeon).", "a perfect crystal, relaxed in PBEsol in VASP, 3 runs (1 to 9 atoms): 35 to 534 s each on 32 vCPUs (AMD EPYC, Intel Xeon).", "a perfect crystal, relaxed in RPBE in VASP, 3 runs (1 to 9 atoms): 33 to 388 s each on 32 vCPUs (AMD EPYC, Intel Xeon).", "a perfect crystal, relaxed in r²SCAN+rVV10 in VASP, 3 runs (1 to 9 atoms): 38 to 1,070 s each on 32 vCPUs (AMD EPYC, Intel Xeon).", "a reference gas, relaxed in r²SCAN in VASP, with its vibrations, 3 runs (2 to 4 atoms): 197 to 542 s each on 16 vCPUs (AMD EPYC).", "a reference gas, relaxed in PBEsol in VASP, with its vibrations, 3 runs (2 to 4 atoms): 131 to 211 s each on 16 vCPUs (AMD EPYC).", "a reference gas, relaxed in RPBE in VASP, with its vibrations, 3 runs (2 to 4 atoms): 90 to 210 s each on 16 vCPUs (AMD EPYC).", "a reference gas, relaxed in r²SCAN+rVV10 in VASP, with its vibrations, 3 runs (2 to 4 atoms): 550 to 1,448 s each on 16 vCPUs (AMD EPYC).", "single points in r²SCAN and r²SCAN+rVV10 in VASP, with Bader charges by critic2, and r²SCAN's levels on the fine mesh, 9 runs (107 to 109 atoms): 1,600 to 4,519 s each on 32 vCPUs (AMD EPYC, Intel Xeon).", "a PBEsol single point in VASP, on the coarse mesh, 9 runs (107 to 109 atoms): 526 to 746 s each on 16 vCPUs (AMD EPYC, Intel Xeon).", "a RPBE single point in VASP, on the coarse mesh, 9 runs (107 to 109 atoms): 459 to 646 s each on 16 vCPUs (AMD EPYC, Intel Xeon).", "a search for forms and paths with the learned potential PET-OMat-S 1.0, which only proposes structures (109 atoms): 3,103 s on 8 vCPUs (AMD EPYC).", "a search for forms and paths with the learned potential PET-MAD-S 1.6, which only proposes structures (109 atoms): 1,943 s on 8 vCPUs (AMD EPYC).", "the choice of the next runs, with any further paths from the learned potential PET-OMat-S 1.0, 7 runs: 1 to 190 s each on 4 vCPUs (AMD EPYC, Intel Xeon).", "a r²SCAN single point in VASP, to screen a proposed structure, 52 runs (107 to 109 atoms): 421 to 1,548 s each on 16 vCPUs (AMD EPYC, Intel Xeon).", "a r²SCAN relaxation in VASP, with the guest's force constants, 6 runs (108 to 109 atoms): 1,787 to 4,995 s each on 32 vCPUs (AMD EPYC, Intel Xeon).", "a r²SCAN search for a saddle in VASP, with the guest's force constants and a descent to its ends, 4 runs (109 atoms): 5,059 to 6,853 s each on 32 vCPUs (AMD EPYC, Intel Xeon).", "PBEsol single points in VASP, with and without spin, 4 runs (108 to 109 atoms): 1,359 to 1,758 s each on 16 vCPUs (AMD EPYC, Intel Xeon).", "a search for single sites' forms with the learned potential PET-MAD-S 1.6, which only proposes structures, 2 runs (107 atoms): 1,439 to 1,622 s each on 4 vCPUs (AMD EPYC).", "a search for single sites' forms with the learned potential PET-OMat-S 1.0, which only proposes structures, 2 runs (107 atoms): 1,088 to 1,209 s each on 4 vCPUs (AMD EPYC).", "a r²SCAN relaxation in VASP, 4 runs (107 atoms): 832 to 959 s each on 32 vCPUs (AMD EPYC, Intel Xeon).", "a search for the guest's forms at a vacancy with the learned potential PET-OMat-S 1.0, which only proposes structures, 4 runs (108 atoms): 320 to 391 s each on 8 vCPUs (AMD EPYC).", "a search for the guest's forms at a vacancy with the learned potential PET-MAD-S 1.6, which only proposes structures, 2 runs (108 atoms): 442 to 556 s each on 8 vCPUs (AMD EPYC)."]}